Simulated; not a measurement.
{"material": "Cmcm Pd₃Te₂(010) on Pnma Sb₂S₃(101)", "family": "metals on semiconductors and insulators", "design": {"substrate": "Sb2S3", "film": "Pd3Te2", "fit": 1}, "method": "One abrupt interface between two stoichiometric slabs in vacuum, at 0 K, with the film strained to the substrate. Indices are on the axes of each space group's standard setting. Each crystal was relaxed beforehand in r²SCAN+rVV10 in VASP. The learned potential PET-MAD ranked its faces and endings, and with D3 chose the arrangement, and but for magnetic metals and some other magnets set the film's thinning and inner displacements and each slab's far face, which DFT holds as they are. r²SCAN+rVV10 in our DFT code (PAW, 480 eV, dipole correction) relaxed up to 6 Å on each side of the interface, and the same atoms of each slab alone, for up to three pairs of endings. The values are those of the pair with the highest work of separation less the cost of its two cuts, which is the potential's less what the bare slabs gain in DFT. Band edges are those of the unstrained bulk crystals in HSE06, plus any spin–orbit shift from r²SCAN in VASP, lined up by the atoms' potentials in each slab's middle, and followed to the interface along any field there.", "check_against_measurements": {"summary": "The barriers were compared with published measurements on 249 pairs, whatever face was measured and with a pair's two barriers related by its measured gap, and were 0.45 eV off for electrons and 0.53 for holes (root mean square), with the largest misses on wide gaps. Their differences between two substrates under one metal beat predicting none, though for electrons only narrowly without the gaps of over 5 eV, but those between two metals on one substrate didn't: they were 0.44 eV off against 0.38, though 70% of those measured at 0.2 eV or more had the right sign. The works were compared with those of 62 pairs, mostly from liquid drops on ceramics or glass and then raised by 28% (the median by which the solid metals' calculated surface energies exceed their liquids' measured surface tensions), and were 0.76 J/m² too high on average, most of all on nitrides, SiC and diamond, and their differences were worse than predicting none (1.04 against 0.54 J/m²). The dipole is unchecked. Where two metals' barriers were calculated to differ by 0.65 eV or more, the measured difference was typically a third of that, so a ranking of metals is the calculation's, and may not hold in real contacts. The 25 electron barriers that were calculated at 0.6 eV or less, with 1.5 eV or more for holes, were 0.5 eV too low on average. About a fifth of the library was added after this comparison: most of its magnets, ordered alloys and semimetals, every crystal of over 24 atoms, and those with Pr, Nd or a noble gas. Eleven electron barriers with those metals, seven of them Cr's, were then 0.77 eV off, or 0.43 without Cr on BN, which was 2.2 eV too low. Three more were stopped unfinished.", "properties": {"electron barrier": {"bar": "missed, with an error in a change of substrate of 0.63 eV, against a bar of 0.40 and 1.31 for predicting no change", "least_change_taken_as_resolved": "0.65 eV"}, "hole barrier": {"bar": "missed, with an error in a change of substrate of 0.80 eV, against a bar of 0.40 and 1.71 for predicting no change", "least_change_taken_as_resolved": "0.8 eV"}}, "failed": {"a barrier's change between two metals on one substrate": "an error of 0.44 eV, against a bar of 0.40 and 0.38 for predicting no change", "work of separation": "an error in a change of 1.04 J/m², against a bar of 0.45 and 0.54 for predicting no change"}}, "known_limit": "Against measurements of liquid metals on crystals with a gap, this method's works of separation did worse than predicting no change. They are those of ideal, clean faces, and can be many times the measured ones, above all on diamond, SiC and nitrides.", "warnings": ["Nothing tests how far the two crystals would react in time, or whether this interface could be grown. Other faces, endings or oxygen contents can give very different values."], "caution": "Some of these results are doubtful; see the notes after them.", "substrate": {"formula": "Sb2S3", "space_group": "Pnma", "lattice_lengths_A": [11.443, 3.839, 11.22], "face": "(101)", "cells_in_the_ending": 1, "outer_planes_before_relaxing": "S, S at 1.3 Å, Sb at 1.7 Å, SbS at 2.1 Å", "on_the_relaxed_bare_face": "each element's outermost atom lies at a depth of 0.0 Å for S and 1.6 Å for Sb", "hse06_gap_eV": 1.78, "r2scan_rvv10_gap_without_spin_orbit_coupling_eV": 1.47, "spin_orbit_coupling_included": true, "bare_ionisation_energy_eV": 6.26, "bare_electron_affinity_eV": 4.47}, "film": {"formula": "Pd3Te2", "space_group": "Cmcm", "lattice_lengths_A": [3.875, 12.691, 7.969], "face": "(010)", "cells_in_the_ending": 1, "outer_planes_before_relaxing": "Pd₂, Te₂ at 1.1 Å, Pd₂ at 2.2 Å", "on_the_relaxed_bare_face": "each element's outermost atom lies at a depth of 0.0 Å for Pd and 0.5 Å for Te", "note": "The lattice lengths are the unstrained crystal's, and the bare levels the strained film's.", "bare_work_function_eV": 4.71}, "fit": "2 cells of Pd₃Te₂(010) on 1 of Sb₂S₃(101), with [100] along [010], in 61.5 Å² and 100 atoms; the film is strained by +0.5% and −0.9% in the plane and +0.3% along its normal", "values": {"electron_barrier_eV": 0.77, "hole_barrier_eV": 1.01, "work_of_separation_J_per_m2": 0.72, "shortest_distance_across_A": 2.45, "interface_dipole_eV": -0.53}, "standard_errors": {}, "definitions": {"electron_barrier_eV": "The substrate's conduction edge less the Fermi level.", "hole_barrier_eV": "The Fermi level less the substrate's valence edge.", "work_of_separation_J_per_m2": "The energy to part the interface into two relaxed slabs, with the film still strained.", "shortest_distance_across_A": "The shortest distance between an atom of the substrate and one of the film.", "interface_dipole_eV": "How far joining raises the film's levels against the substrate's, from where a common vacuum level puts them."}, "search": ["the learned potential PET-MAD, with D3's dispersion, relaxed 30 placings of 3 pairs of endings, and has a work of separation of 0.79 J/m² for this one", "Sb₂S₃ ends, before relaxing and in one cell of its face, in S, S at 1.3 Å, Sb at 1.7 Å, SbS at 2.1 Å", "Pd₃Te₂ ends, before relaxing and in one cell of its face, in Pd₂, Te₂ at 1.1 Å, Pd₂ at 2.2 Å"], "other_endings": ["in the same DFT with Pd₃Te₂ ending in Pd, Te₂ at 0.4 Å, Pd at 0.8 Å, Pd₂ at 2.5 Å, which ranks 0.17 J/m² behind: electron barrier 0.64 eV, hole barrier 1.15 eV, dipole −0.26 eV and work of separation 0.54 J/m², with a bare work function of 4.84 eV for Pd₃Te₂ and Pd–S nearest across (its joined cell's furthest atom, of S, moved 1.36 Å; less sure, for a rearranged joined cell)", "in the same DFT with Pd₃Te₂ ending in Te, Pd₂ at 1.2 Å, Pd at 2.9 Å (the cut goes through a plane of Te₂, and leaves it partly filled, with Te), which ranks 0.31 J/m² behind: electron barrier 0.47 eV, hole barrier 1.32 eV, dipole +0.06 eV and work of separation 0.46 J/m², with a bare work function of 5.00 eV for Pd₃Te₂ and Pd–S nearest across (its joined cell's furthest atom, of Te, moved 0.51 Å)"], "bonding": "shortest distance across 2.45 Å (Pd–S, the film's atom first); contacts within 1.17 times their covalent radii and 0.7 Å of both atoms' shortest: Pd–S 4.9 per nm² at 2.45–2.48 Å, Pd–Sb 3.3 per nm² at 2.71–2.94 Å", "structure": {"cell_A": [[3.839, 0.0, 0.0], [0.0, 16.026, 0.0], [0.0, 0.0, 50.4]], "symbols": "S S Sb S Sb Sb S Sb S S S S Sb S Sb Sb S Sb S S S S Sb S Sb Sb S Sb S S S S Sb S Sb Sb S Sb S S S S Sb S Sb Sb S Sb S S S S Sb S Sb Sb S Sb S S Pd Te Te Pd Pd Pd Te Te Pd Pd Pd Te Te Pd Pd Pd Te Te Pd Pd Pd Te Te Pd Pd Pd Te Te Pd Pd Pd Te Te Pd Pd Pd Te Te Pd Pd", "substrate_atoms": 60, "positions_from_the_learned_potential_A": [[2.88, 14.32, 6.95], [0.96, 11.51, 8.27], [0.96, 14.0, 8.53], [0.95, 8.05, 8.67], [2.87, 6.46, 9.03], [2.89, 10.73, 9.97], [0.96, 4.13, 10.04], [2.88, 2.11, 10.53], [2.88, 12.97, 10.93], [0.96, 0.45, 11.31], [2.87, 6.79, 11.49], [0.96, 10.22, 12.05], [0.95, 5.09, 12.31], [2.88, 3.07, 12.78], [0.96, 12.54, 12.88], [0.96, 0.81, 13.82], [2.88, 15.17, 13.96], [2.88, 9.3, 14.28], [2.88, 11.8, 14.61], [2.88, 6.21, 14.93], [0.96, 9.19, 15.95], [0.96, 3.59, 16.28], [0.96, 6.1, 16.6], [0.96, 0.22, 16.92], [2.88, 14.58, 17.06], [2.88, 2.83, 17.99], [0.96, 12.33, 18.07], [2.88, 10.3, 18.54], [2.88, 5.14, 18.87], [0.96, 8.61, 19.33], [2.88, 14.96, 19.56], [0.96, 2.4, 20.02], [0.96, 13.26, 20.36], [2.88, 11.23, 20.83], [0.96, 4.71, 20.91], [0.96, 8.98, 21.83], [2.88, 7.32, 21.97], [2.88, 1.44, 22.29], [2.88, 3.95, 22.62], [2.88, 14.38, 22.94], [0.96, 1.33, 23.96], [0.96, 11.76, 24.29], [0.96, 14.27, 24.61], [0.96, 8.39, 24.93], [2.88, 6.73, 25.07], [2.88, 10.99, 25.92], [0.93, 4.43, 26.17], [2.84, 2.38, 26.68], [2.87, 13.27, 26.93], [0.92, 0.73, 27.52], [2.85, 7.05, 27.62], [0.98, 10.52, 27.91], [0.9, 5.36, 28.44], [2.85, 3.38, 28.97], [0.83, 12.78, 28.93], [0.84, 1.23, 30.05], [2.79, 15.58, 30.3], [2.93, 9.25, 29.76], [2.82, 11.79, 30.53], [1.1, 7.77, 30.83], [3.36, 5.82, 43.45], [1.44, 3.84, 43.28], [1.45, 7.8, 43.27], [3.36, 1.81, 42.72], [3.35, 7.33, 41.17], [3.36, 4.31, 41.17], [3.36, 1.81, 40.11], [1.44, 5.82, 39.95], [1.44, 0.34, 38.92], [1.43, 3.29, 38.92], [1.44, 5.81, 37.3], [3.36, 3.84, 36.8], [3.35, 7.79, 36.82], [1.44, 1.83, 36.42], [1.39, 7.22, 34.77], [1.42, 4.38, 34.77], [1.48, 1.79, 33.75], [3.31, 5.8, 33.37], [3.45, 0.35, 32.55], [3.4, 3.21, 32.73], [3.36, 13.83, 43.45], [1.44, 11.86, 43.28], [1.45, 15.81, 43.27], [3.36, 9.83, 42.72], [3.35, 15.34, 41.17], [3.36, 12.32, 41.17], [3.36, 9.83, 40.11], [1.44, 13.83, 39.95], [1.44, 8.35, 38.92], [1.43, 11.3, 38.92], [1.44, 13.84, 37.31], [3.36, 11.84, 36.85], [3.38, 15.84, 36.85], [1.45, 9.81, 36.45], [1.49, 15.29, 34.83], [1.46, 12.38, 34.84], [1.42, 9.8, 33.82], [3.42, 13.87, 33.56], [3.28, 8.53, 32.44], [3.38, 11.32, 32.81]], "relaxed_positions_A": [[2.88, 14.32, 6.95], [0.96, 11.51, 8.27], [0.96, 14.0, 8.53], [0.95, 8.05, 8.67], [2.87, 6.46, 9.03], [2.89, 10.73, 9.97], [0.96, 4.13, 10.04], [2.88, 2.11, 10.53], [2.88, 12.97, 10.93], [0.96, 0.45, 11.31], [2.87, 6.79, 11.49], [0.96, 10.22, 12.05], [0.95, 5.09, 12.31], [2.88, 3.07, 12.78], [0.96, 12.54, 12.88], [0.96, 0.81, 13.82], [2.88, 15.17, 13.96], [2.88, 9.3, 14.28], [2.88, 11.8, 14.61], [2.88, 6.21, 14.93], [0.96, 9.19, 15.95], [0.96, 3.59, 16.28], [0.96, 6.1, 16.6], [0.96, 0.22, 16.92], [2.88, 14.58, 17.06], [2.88, 2.83, 17.99], [0.96, 12.33, 18.07], [2.88, 10.3, 18.54], [2.88, 5.14, 18.87], [0.96, 8.61, 19.33], [2.88, 14.96, 19.56], [0.96, 2.4, 20.02], [0.96, 13.26, 20.36], [2.88, 11.23, 20.83], [0.96, 4.71, 20.91], [0.96, 8.98, 21.83], [2.88, 7.32, 21.97], [2.88, 1.44, 22.29], [2.88, 3.95, 22.62], [2.88, 14.38, 22.94], [0.96, 1.33, 23.96], [0.96, 11.76, 24.29], [0.96, 14.27, 24.61], [0.96, 8.39, 24.93], [2.88, 6.73, 25.07], [2.89, 11.0, 26.0], [0.92, 4.47, 26.1], [2.85, 2.41, 26.65], [2.86, 13.3, 26.89], [0.93, 0.77, 27.51], [2.84, 7.14, 27.58], [0.93, 10.56, 28.0], [0.9, 5.44, 28.36], [2.84, 3.41, 28.93], [0.8, 12.84, 28.97], [0.83, 1.3, 30.05], [2.79, 15.66, 30.32], [2.93, 9.19, 30.11], [2.8, 12.03, 30.59], [0.97, 7.56, 30.7], [3.49, 5.8, 43.47], [1.56, 3.82, 43.3], [1.57, 7.78, 43.29], [3.49, 1.79, 42.74], [3.48, 7.31, 41.19], [3.48, 4.29, 41.19], [3.48, 1.79, 40.13], [1.56, 5.8, 39.97], [1.56, 0.32, 38.94], [1.56, 3.27, 38.94], [1.55, 5.8, 37.31], [3.46, 3.82, 36.86], [3.47, 7.77, 36.84], [1.56, 1.8, 36.47], [1.46, 7.2, 34.75], [1.5, 4.37, 34.82], [1.56, 1.75, 33.81], [3.38, 5.75, 33.44], [3.53, 0.32, 32.58], [3.48, 3.19, 32.82], [3.49, 13.81, 43.47], [1.56, 11.84, 43.3], [1.57, 15.79, 43.29], [3.49, 9.81, 42.74], [3.48, 15.32, 41.19], [3.48, 12.3, 41.19], [3.48, 9.81, 40.13], [1.56, 13.81, 39.97], [1.56, 8.33, 38.94], [1.56, 11.28, 38.94], [1.59, 13.81, 37.32], [3.52, 11.81, 36.89], [3.52, 15.82, 36.88], [1.59, 9.79, 36.51], [1.62, 15.25, 34.81], [1.62, 12.39, 34.82], [1.64, 9.81, 33.89], [3.59, 13.84, 33.58], [3.53, 8.43, 32.64], [3.58, 11.27, 32.79]], "largest_force_eV_per_A": 0.047}, "notes_on_the_results": {"warnings": ["The joined cell has rearranged, moving an atom of S in Sb₂S₃ by 2.3 Å, and another search could end elsewhere."]}, "run_times": ["structure search with the learned potential PET-MAD and D3 (100 atoms): 257 s on 16 vCPUs (AMD EPYC).", "r²SCAN+rVV10 potentials and edges of a bulk crystal in our DFT code (20 atoms): 6 s on 16 vCPUs (AMD EPYC).", "HSE06 band edges of a bulk crystal in our DFT code (20 atoms): 18 s on 16 vCPUs (AMD EPYC).", "r²SCAN+rVV10 relaxation of a slab in our DFT code, 7 runs (40 to 100 atoms): 43 to 436 s each on 16 vCPUs (AMD EPYC).", "r²SCAN+rVV10 single point of a slab in our DFT code, 7 runs (40 to 100 atoms): 41 to 309 s each on 16 vCPUs (AMD EPYC, Intel Xeon)."]}